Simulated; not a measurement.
{"material": "Pnma SnSe(100) on I-42m Cu₂ZnSiTe₄(103)", "family": "junctions of semiconductors and insulators", "design": {"substrate": "Cu2ZnSiTe4", "film": "SnSe", "fit": 1}, "method": "One abrupt interface between two stoichiometric slabs in vacuum, at 0 K, with the film strained to the substrate. Indices are on the axes of each space group's standard setting. Each crystal was relaxed beforehand in r²SCAN+rVV10 in VASP. The learned potential PET-MAD ranked its faces and endings, and with D3 chose the arrangement, and but for magnetic metals and some other magnets set the film's thinning and inner displacements and each slab's far face, which DFT holds as they are. r²SCAN+rVV10 in our DFT code (PAW, 480 eV, dipole correction) relaxed up to 6 Å on each side of the interface, and the same atoms of each slab alone, for up to three pairs of endings. The values are those of the pair with the highest work of separation less the cost of its two cuts, which is the potential's less what the bare slabs gain in DFT. Band edges are those of the unstrained bulk crystals in HSE06, plus any spin–orbit shift from r²SCAN in VASP, lined up by the atoms' potentials in each slab's middle, and followed to the interface along any field there.", "check_against_measurements": {"summary": "The valence offsets were compared with published measurements on 103 pairs, whatever face was measured, and the conduction offsets on 40, many of them derived from measured gaps. They were 0.91 and 0.93 eV off (root mean square). Half of the valence offsets were within 0.38 eV, but 19 missed by over 1 eV, and the worst by 3.9 eV. Sorted afterwards, those with a face that is said to be made neutral by a partly filled plane, or with a warning of a field, did no better than predicting no change, and those with a gap of over 6 eV were about 1.2 eV off. The work and the dipole are unchecked. About a fifth of the library was added after this comparison: most of its magnets, ordered alloys and semimetals, every crystal of over 24 atoms, and those with Pr, Nd or a noble gas.", "properties": {"valence offset": {"bar": "missed, with a mean error in a change of 0.92 eV, against a bar of 0.35 and 1.76 for predicting no change", "least_change_taken_as_resolved": "0.95 eV"}, "conduction offset": {"bar": "missed, with a mean error in a change of 0.70 eV, against a bar of 0.35 and 1.42 for predicting no change", "least_change_taken_as_resolved": "0.95 eV"}}}, "known_limit": "Our DFT code often warns that a k-mesh, which is shifted off Γ, lacks the crystal's symmetry. For 107 bulk crystals with that warning, the HSE06 gaps were within 0.1 eV of VASP's. Its effect on the slabs is untested.", "warnings": ["Nothing tests how far the two crystals would react in time, or whether this interface could be grown. Other faces, endings or oxygen contents can give very different values."], "substrate": {"formula": "Cu2ZnSiTe4", "space_group": "I-42m", "lattice_lengths_A": [5.952, 5.952, 11.845], "face": "(103)", "cells_in_the_ending": 1, "outer_planes_before_relaxing": "Cu, Te at 0.4 Å, Zn at 0.8 Å, Te at 1.3 Å", "on_the_relaxed_bare_face": "each element's outermost atom lies at a depth of 0.0 Å for Te, 0.6 Å for Cu, 1.1 Å for Zn and 2.2 Å for Si", "hse06_gap_eV": 0.88, "r2scan_rvv10_gap_without_spin_orbit_coupling_eV": 0.5, "spin_orbit_coupling_included": true, "bare_ionisation_energy_eV": 4.86, "bare_electron_affinity_eV": 3.98}, "film": {"formula": "SnSe", "space_group": "Pnma", "lattice_lengths_A": [11.486, 4.112, 4.608], "face": "(100)", "cells_in_the_ending": 1, "outer_planes_before_relaxing": "Sn, Se at 0.3 Å, Se at 2.7 Å", "on_the_relaxed_bare_face": "each element's outermost atom lies at a depth of 0.0 Å for Sn and 0.3 Å for Se", "note": "The lattice lengths are the unstrained crystal's, and the bare levels the strained film's.", "hse06_gap_eV": 0.98, "r2scan_rvv10_gap_without_spin_orbit_coupling_eV": 0.84, "spin_orbit_coupling_included": true, "bare_ionisation_energy_eV": 4.68, "bare_electron_affinity_eV": 3.7}, "fit": "7 cells of SnSe(100) on 2 of Cu₂ZnSiTe₄(103), with [011] along [010], in 127.5 Å² and 224 atoms; the film is strained by +0.3% and −4.1% in the plane and +1.0% along its normal", "values": {"valence_offset_eV": -0.18, "conduction_offset_eV": -0.08, "work_of_separation_J_per_m2": 0.4, "shortest_distance_across_A": 2.46, "interface_dipole_eV": -0.36, "alignment": "between types I and II, as the two conduction edges are nearly level"}, "standard_errors": {}, "definitions": {"valence_offset_eV": "The film's valence edge less the substrate's.", "conduction_offset_eV": "The film's conduction edge less the substrate's.", "work_of_separation_J_per_m2": "The energy to part the interface into two relaxed slabs, with the film still strained.", "shortest_distance_across_A": "The shortest distance between an atom of the substrate and one of the film.", "interface_dipole_eV": "How far joining raises the film's levels against the substrate's, from where a common vacuum level puts them."}, "search": ["the learned potential PET-MAD, with D3's dispersion, relaxed 64 placings of 2 pairs of endings, and has a work of separation of 0.39 J/m² for this one", "Cu₂ZnSiTe₄ ends, before relaxing and in one cell of its face, in Cu, Te at 0.4 Å, Zn at 0.8 Å, Te at 1.3 Å", "SnSe ends, before relaxing and in one cell of its face, in Sn, Se at 0.3 Å, Se at 2.7 Å"], "other_endings": ["in the same DFT with Cu₂ZnSiTe₄ ending in Te, Si at 0.5 Å, Te at 1.0 Å, Cu at 1.3 Å, which ranks 0.09 J/m² behind: valence offset −0.37 eV, conduction offset −0.26 eV, dipole −0.66 eV and work of separation 0.30 J/m², with a bare ionisation energy of 4.97 eV for Cu₂ZnSiTe₄ and Se–Si nearest across (its joined cell's furthest atom, of Se, moved 1.63 Å; less sure, for a rearranged joined cell)"], "bonding": "shortest distance across 2.46 Å (Se–Cu, the film's atom first); contacts within 1.17 times their covalent radii and 0.7 Å of both atoms' shortest: Se–Cu 1.6 per nm² at 2.46–2.48 Å, Sn–Cu 1.6 per nm² at 2.64 Å", "structure": {"cell_A": [[5.952, 0.0, 0.0], [0.0, 21.428, 0.0], [0.0, 0.0, 60.48]], "symbols": "Te Si Te Cu Te Zn Te Cu Te Si Te Cu Te Zn Te Cu Te Si Te Cu Te Zn Te Cu Te Si Te Cu Te Zn Te Cu Te Si Te Cu Te Zn Te Cu Te Si Te Cu Te Zn Te Cu Te Si Te Cu Te Zn Te Cu Te Si Te Cu Te Zn Te Cu Te Si Te Cu Te Zn Te Cu Te Si Te Cu Te Zn Te Cu Te Si Te Cu Te Zn Te Cu Te Si Te Cu Te Zn Te Cu Te Si Te Cu Te Zn Te Cu Te Si Te Cu Te Zn Te Cu Sn Se Se Sn Sn Se Se Sn Sn Se Se Sn Sn Se Se Sn Sn Se Se Sn Sn Se Se Sn Sn Se Se Sn Sn Se Se Sn Sn Se Se Sn Sn Se Se Sn Sn Se Se Sn Sn Se Se Sn Sn Se Se Sn Sn Se Se Sn Sn Se Se Sn Sn Se Se Sn Sn Se Se Sn Sn Se Se Sn Sn Se Se Sn Sn Se Se Sn Sn Se Se Sn Sn Se Se Sn Sn Se Se Sn Sn Se Se Sn Sn Se Se Sn Sn Se Se Sn Sn Se Se Sn Sn Se Se Sn", "substrate_atoms": 112, "positions_from_the_learned_potential_A": [[1.5, 1.94, 7.63], [3.49, 10.72, 8.69], [4.43, 8.52, 8.21], [3.38, 6.65, 9.49], [4.71, 4.54, 9.17], [3.07, 2.55, 9.67], [4.45, 0.25, 10.13], [5.76, 8.97, 10.38], [1.37, 6.98, 10.91], [0.0, 4.86, 11.32], [1.47, 2.84, 11.81], [5.95, 0.78, 12.14], [4.49, 9.48, 12.56], [2.98, 7.34, 12.98], [4.51, 5.21, 13.41], [2.98, 3.23, 13.8], [4.42, 1.16, 14.14], [5.95, 9.82, 14.63], [1.44, 7.77, 15.11], [5.95, 5.71, 15.45], [1.54, 3.72, 15.84], [5.95, 1.59, 16.27], [4.51, 10.17, 16.7], [2.98, 8.19, 17.09], [4.42, 6.12, 17.43], [2.98, 4.07, 17.92], [4.42, 2.02, 18.4], [5.95, 10.67, 18.74], [1.54, 8.68, 19.13], [5.95, 6.55, 19.56], [1.54, 4.42, 19.99], [5.95, 2.43, 20.38], [1.44, 0.36, 20.72], [2.98, 9.03, 21.21], [4.42, 6.98, 21.69], [2.98, 4.91, 22.03], [4.51, 2.92, 22.42], [2.98, 0.79, 22.85], [1.54, 9.38, 23.28], [5.95, 7.39, 23.67], [1.44, 5.32, 24.01], [5.95, 3.27, 24.5], [1.45, 1.24, 24.97], [2.98, 9.88, 25.34], [4.49, 7.84, 25.67], [2.96, 5.73, 26.18], [4.46, 3.58, 26.56], [2.78, 1.66, 27.11], [1.34, 10.3, 27.25], [0.02, 8.16, 27.71], [1.53, 6.22, 28.38], [0.34, 4.03, 28.19], [1.61, 2.22, 29.29], [0.47, 0.03, 28.78], [4.67, 8.6, 29.79], [2.7, 7.07, 30.56], [4.47, 12.65, 7.63], [0.51, 0.01, 8.69], [1.46, 19.24, 8.21], [0.41, 17.36, 9.49], [1.74, 15.26, 9.17], [0.09, 13.27, 9.67], [1.47, 10.96, 10.13], [2.78, 19.69, 10.38], [4.34, 17.69, 10.91], [2.98, 15.58, 11.32], [4.44, 13.55, 11.81], [2.97, 11.49, 12.14], [1.51, 20.19, 12.56], [5.95, 18.06, 12.98], [1.54, 15.93, 13.41], [5.95, 13.94, 13.8], [1.44, 11.87, 14.14], [2.98, 20.54, 14.63], [4.42, 18.49, 15.11], [2.98, 16.42, 15.45], [4.51, 14.43, 15.84], [2.98, 12.3, 16.27], [1.54, 20.89, 16.7], [5.95, 18.9, 17.09], [1.44, 16.83, 17.43], [5.95, 14.78, 17.92], [1.44, 12.73, 18.4], [2.98, 21.38, 18.74], [4.51, 19.39, 19.13], [2.98, 17.26, 19.56], [4.51, 15.13, 19.99], [2.98, 13.15, 20.38], [4.42, 11.08, 20.72], [5.95, 19.74, 21.21], [1.44, 17.69, 21.69], [5.95, 15.63, 22.03], [1.54, 13.64, 22.42], [5.95, 11.51, 22.85], [4.51, 20.09, 23.28], [2.98, 18.11, 23.67], [4.42, 16.04, 24.01], [2.98, 13.99, 24.5], [4.42, 11.95, 24.96], [0.02, 20.59, 25.33], [1.54, 18.55, 25.69], [0.01, 16.43, 26.17], [1.48, 14.28, 26.56], [5.74, 12.36, 27.11], [4.35, 21.02, 27.25], [3.07, 18.85, 27.71], [4.54, 16.87, 28.41], [3.3, 14.69, 28.23], [4.56, 12.86, 29.31], [3.44, 10.66, 28.77], [1.66, 19.35, 29.7], [5.65, 17.79, 30.59], [0.57, 12.74, 52.85], [3.27, 13.07, 52.52], [0.3, 13.06, 50.13], [3.56, 12.74, 49.81], [1.5, 11.88, 47.07], [4.77, 11.53, 46.71], [1.8, 11.53, 44.33], [4.48, 11.88, 43.96], [0.59, 12.67, 41.27], [3.27, 13.02, 40.9], [0.3, 13.01, 38.52], [3.57, 12.67, 38.16], [1.53, 11.8, 35.37], [4.76, 11.52, 35.21], [1.77, 11.47, 32.58], [4.58, 11.72, 32.38], [3.97, 9.68, 52.85], [0.72, 10.01, 52.52], [3.7, 10.0, 50.13], [1.01, 9.68, 49.81], [4.91, 8.82, 47.07], [2.22, 8.47, 46.71], [5.2, 8.47, 44.33], [1.93, 8.82, 43.96], [4.0, 9.61, 41.27], [0.72, 9.96, 40.9], [3.7, 9.95, 38.52], [1.02, 9.61, 38.16], [4.91, 8.81, 35.66], [2.24, 8.45, 35.08], [5.19, 8.41, 33.01], [1.82, 8.78, 32.41], [4.82, 3.56, 52.85], [1.57, 3.89, 52.52], [4.56, 3.88, 50.13], [1.86, 3.56, 49.81], [5.76, 2.7, 47.07], [3.07, 2.35, 46.71], [0.1, 2.35, 44.33], [2.78, 2.7, 43.96], [4.85, 3.49, 41.27], [1.57, 3.83, 40.9], [4.55, 3.83, 38.52], [1.87, 3.49, 38.16], [5.76, 2.63, 35.47], [3.06, 2.38, 35.16], [0.11, 2.35, 32.75], [2.84, 2.54, 32.28], [1.42, 6.62, 52.85], [4.13, 6.95, 52.52], [1.15, 6.94, 50.13], [4.41, 6.62, 49.81], [2.35, 5.76, 47.07], [5.62, 5.41, 46.71], [2.65, 5.41, 44.33], [5.33, 5.76, 43.96], [1.45, 6.55, 41.27], [4.12, 6.89, 40.9], [1.15, 6.89, 38.52], [4.42, 6.55, 38.16], [2.41, 5.7, 35.26], [5.67, 5.35, 35.05], [2.73, 5.4, 32.41], [5.46, 5.71, 32.33], [5.67, 18.87, 52.85], [2.42, 19.19, 52.52], [5.41, 19.19, 50.13], [2.71, 18.87, 49.81], [0.65, 18.0, 47.07], [3.92, 17.66, 46.71], [0.95, 17.65, 44.33], [3.63, 18.0, 43.96], [5.7, 18.8, 41.27], [2.42, 19.14, 40.9], [5.4, 19.14, 38.52], [2.72, 18.79, 38.16], [0.59, 17.93, 35.43], [3.89, 17.63, 34.93], [1.02, 17.42, 32.63], [3.59, 18.18, 32.24], [2.27, 0.5, 52.85], [4.98, 0.82, 52.52], [2.0, 0.82, 50.13], [5.26, 0.5, 49.81], [3.2, 21.06, 47.07], [0.52, 20.72, 46.71], [3.5, 20.71, 44.33], [0.23, 21.06, 43.96], [2.3, 0.43, 41.27], [4.97, 0.77, 40.9], [2.0, 0.77, 38.52], [5.27, 0.43, 38.16], [3.15, 21.09, 35.52], [0.46, 20.66, 35.12], [3.36, 20.84, 32.76], [0.15, 21.09, 32.43], [3.12, 15.81, 52.85], [5.83, 16.13, 52.52], [2.85, 16.13, 50.13], [0.16, 15.8, 49.81], [4.05, 14.94, 47.07], [1.37, 14.59, 46.71], [4.35, 14.59, 44.33], [1.08, 14.94, 43.96], [3.15, 15.74, 41.27], [5.82, 16.08, 40.9], [2.85, 16.08, 38.52], [0.17, 15.73, 38.16], [4.14, 14.85, 35.3], [1.45, 14.51, 34.96], [4.45, 14.49, 32.64], [1.23, 14.65, 32.21]], "relaxed_positions_A": [[1.5, 1.94, 7.63], [3.49, 10.72, 8.69], [4.43, 8.52, 8.21], [3.38, 6.65, 9.49], [4.71, 4.54, 9.17], [3.07, 2.55, 9.67], [4.45, 0.25, 10.13], [5.76, 8.97, 10.38], [1.37, 6.98, 10.91], [0.0, 4.86, 11.32], [1.47, 2.84, 11.81], [5.95, 0.78, 12.14], [4.49, 9.48, 12.56], [2.98, 7.34, 12.98], [4.51, 5.21, 13.41], [2.98, 3.23, 13.8], [4.42, 1.16, 14.14], [5.95, 9.82, 14.63], [1.44, 7.77, 15.11], [5.95, 5.71, 15.45], [1.54, 3.72, 15.84], [5.95, 1.59, 16.27], [4.51, 10.17, 16.7], [2.98, 8.19, 17.09], [4.42, 6.12, 17.43], [2.98, 4.07, 17.92], [4.42, 2.02, 18.4], [5.95, 10.67, 18.74], [1.54, 8.68, 19.13], [5.95, 6.55, 19.56], [1.54, 4.42, 19.99], [5.95, 2.43, 20.38], [1.44, 0.36, 20.72], [2.98, 9.03, 21.21], [4.42, 6.98, 21.69], [2.98, 4.91, 22.03], [4.51, 2.92, 22.42], [2.98, 0.79, 22.85], [1.54, 9.38, 23.28], [5.95, 7.39, 23.67], [1.44, 5.32, 24.01], [5.95, 3.27, 24.5], [1.45, 1.24, 24.98], [2.97, 9.88, 25.33], [4.49, 7.85, 25.67], [2.97, 5.73, 26.17], [4.47, 3.59, 26.58], [2.8, 1.67, 27.11], [1.35, 10.3, 27.24], [0.03, 8.16, 27.71], [1.55, 6.23, 28.41], [0.35, 4.06, 28.18], [1.58, 2.22, 29.27], [0.45, 0.04, 28.74], [4.68, 8.63, 29.8], [2.71, 7.1, 30.58], [4.47, 12.65, 7.63], [0.51, 0.01, 8.69], [1.46, 19.24, 8.21], [0.41, 17.36, 9.49], [1.74, 15.26, 9.17], [0.09, 13.27, 9.67], [1.47, 10.96, 10.13], [2.78, 19.69, 10.38], [4.34, 17.69, 10.91], [2.98, 15.58, 11.32], [4.44, 13.55, 11.81], [2.97, 11.49, 12.14], [1.51, 20.19, 12.56], [5.95, 18.06, 12.98], [1.54, 15.93, 13.41], [5.95, 13.94, 13.8], [1.44, 11.87, 14.14], [2.98, 20.54, 14.63], [4.42, 18.49, 15.11], [2.98, 16.42, 15.45], [4.51, 14.43, 15.84], [2.98, 12.3, 16.27], [1.54, 20.89, 16.7], [5.95, 18.9, 17.09], [1.44, 16.83, 17.43], [5.95, 14.78, 17.92], [1.44, 12.73, 18.4], [2.98, 21.38, 18.74], [4.51, 19.39, 19.13], [2.98, 17.26, 19.56], [4.51, 15.13, 19.99], [2.98, 13.15, 20.38], [4.42, 11.08, 20.72], [5.95, 19.74, 21.21], [1.44, 17.69, 21.69], [5.95, 15.63, 22.03], [1.54, 13.64, 22.42], [5.95, 11.51, 22.85], [4.51, 20.09, 23.28], [2.98, 18.11, 23.67], [4.42, 16.04, 24.01], [2.98, 13.99, 24.5], [4.42, 11.95, 24.97], [0.01, 20.59, 25.33], [1.54, 18.56, 25.69], [0.01, 16.44, 26.17], [1.49, 14.28, 26.57], [5.78, 12.37, 27.1], [4.33, 21.02, 27.24], [3.05, 18.84, 27.72], [4.54, 16.86, 28.42], [3.31, 14.7, 28.21], [4.57, 12.87, 29.29], [3.42, 10.67, 28.77], [1.62, 19.37, 29.7], [5.65, 17.79, 30.6], [0.58, 12.72, 52.84], [3.29, 13.04, 52.51], [0.32, 13.04, 50.12], [3.58, 12.72, 49.79], [1.52, 11.85, 47.06], [4.79, 11.51, 46.69], [1.82, 11.51, 44.32], [4.5, 11.85, 43.95], [0.61, 12.65, 41.25], [3.29, 12.99, 40.89], [0.31, 12.99, 38.51], [3.59, 12.65, 38.15], [1.53, 11.78, 35.34], [4.76, 11.53, 35.2], [1.73, 11.49, 32.55], [4.6, 11.71, 32.35], [3.99, 9.66, 52.84], [0.74, 9.98, 52.51], [3.72, 9.98, 50.12], [1.03, 9.66, 49.79], [4.92, 8.79, 47.06], [2.24, 8.45, 46.69], [5.22, 8.45, 44.32], [1.95, 8.79, 43.95], [4.01, 9.59, 41.25], [0.73, 9.93, 40.89], [3.71, 9.93, 38.51], [1.03, 9.59, 38.15], [4.88, 8.83, 35.68], [2.23, 8.45, 35.03], [5.17, 8.39, 33.03], [1.77, 8.8, 32.36], [4.84, 3.54, 52.84], [1.59, 3.86, 52.51], [4.57, 3.86, 50.12], [1.88, 3.54, 49.79], [5.77, 2.67, 47.06], [3.09, 2.33, 46.69], [0.12, 2.32, 44.32], [2.8, 2.67, 43.95], [4.86, 3.47, 41.25], [1.58, 3.81, 40.89], [4.56, 3.81, 38.51], [1.88, 3.46, 38.15], [5.78, 2.63, 35.47], [3.06, 2.39, 35.16], [0.14, 2.35, 32.75], [2.87, 2.53, 32.29], [1.43, 6.6, 52.84], [4.14, 6.92, 52.51], [1.17, 6.92, 50.12], [4.43, 6.6, 49.79], [2.37, 5.73, 47.06], [5.64, 5.39, 46.69], [2.67, 5.38, 44.32], [5.35, 5.73, 43.95], [1.46, 6.53, 41.25], [4.14, 6.87, 40.89], [1.16, 6.87, 38.51], [4.44, 6.53, 38.15], [2.43, 5.71, 35.23], [5.69, 5.33, 35.04], [2.73, 5.4, 32.39], [5.46, 5.72, 32.32], [5.69, 18.84, 52.84], [2.44, 19.17, 52.51], [5.42, 19.16, 50.12], [2.73, 18.84, 49.79], [0.67, 17.98, 47.06], [3.94, 17.63, 46.69], [0.97, 17.63, 44.32], [3.65, 17.98, 43.95], [5.71, 18.77, 41.25], [2.44, 19.11, 40.89], [5.41, 19.11, 38.51], [2.74, 18.77, 38.15], [0.61, 17.92, 35.41], [3.93, 17.61, 34.88], [1.05, 17.4, 32.61], [3.59, 18.22, 32.21], [2.29, 0.48, 52.84], [4.99, 0.8, 52.51], [2.02, 0.8, 50.12], [5.28, 0.47, 49.79], [3.22, 21.04, 47.06], [0.54, 20.69, 46.69], [3.52, 20.69, 44.32], [0.25, 21.04, 43.95], [2.31, 0.41, 41.25], [4.99, 0.75, 40.89], [2.01, 0.75, 38.51], [5.29, 0.4, 38.15], [3.14, 21.1, 35.52], [0.44, 20.65, 35.11], [3.34, 20.88, 32.77], [0.16, 21.09, 32.44], [3.14, 15.78, 52.84], [5.84, 16.11, 52.51], [2.87, 16.1, 50.12], [0.18, 15.78, 49.79], [4.07, 14.92, 47.06], [1.39, 14.57, 46.69], [4.37, 14.57, 44.32], [1.1, 14.92, 43.95], [3.16, 15.71, 41.25], [5.84, 16.05, 40.89], [2.86, 16.05, 38.51], [0.18, 15.71, 38.15], [4.16, 14.85, 35.3], [1.48, 14.49, 34.94], [4.48, 14.47, 32.63], [1.26, 14.65, 32.2]], "largest_force_eV_per_A": 0.029}, "run_times": ["structure search with the learned potential PET-MAD and D3 (224 atoms): 418 s on 16 vCPUs (Intel Xeon).", "r²SCAN+rVV10 potentials and edges of a bulk crystal in our DFT code, 2 runs (8 atoms): 8 to 18 s each on 16 vCPUs (AMD EPYC).", "HSE06 band edges of a bulk crystal in our DFT code, 2 runs (8 atoms): 15 to 17 s each on 16 vCPUs (AMD EPYC).", "r²SCAN+rVV10 relaxation of a slab in our DFT code, 2 runs (224 atoms): 1,001 to 1,218 s each on 60 vCPUs (Intel Xeon).", "r²SCAN+rVV10 single point of a slab in our DFT code, 2 runs (224 atoms): 399 to 568 s each on 60 vCPUs (Intel Xeon).", "r²SCAN+rVV10 relaxation of a slab in our DFT code, 3 runs (112 atoms): 399 to 481 s each on 16 vCPUs (Intel Xeon).", "r²SCAN+rVV10 single point of a slab in our DFT code, 3 runs (112 atoms): 244 to 464 s each on 16 vCPUs (Intel Xeon)."]}